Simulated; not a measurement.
{"formula": "BaRh2O4", "space_group": "Pmmn", "property": "orbital make-up of the electronic states", "method": {"name": "r²SCAN, with Löwdin's projections of the states", "program": "our DFT code", "known_error": "In our tests on 61 crystals, our DFT code and VASP agreed within 0.05 eV on a centre and 1 point on a share nine times in ten, but another choice of orbitals often changes a share by 10 to 60% of itself, and typically moves a centre by 0.1 eV, or by 0.3 for an early metal's d and 0.7 for a metal's p."}, "notes": ["Our DFT code projects the states on free atoms' orbitals, made orthogonal by Löwdin's method, and our own script averages over energy, so counts and shares are approximate.", "A shell's centre is the mean energy of the middle 80% of its filled states, over all its element's atoms, and its marks are the means around their 10% and 90% points. Its count includes its share of the bonds, so a formally empty shell has one too.", "What a shell has below the lowest energy that is counted, as in the 2s bands of N, O and F, is left out, so its count can be short.", "Energies are from the valence-band top, and states are counted down to −12 eV, or −17 for Ba 5p. A shell may have gaps between its marks, so its centre is a mean and needn't be a level. Weight in a distant band can pull a mark far out, and the centre too.", "The shares of the highest filled and the lowest empty state are means over any states that are degenerate with them. Those within 0.3 eV can differ, since a flatter band nearby can outweigh that state.", "The rest of the states lies in shells that aren't named, such as most elements' outer s, or in no orbital, as between the atoms. Most metals' empty p shells aren't projected on, so their neighbours' counts and shares take in part of that weight.", "The empty d shell of Ba is projected on for the shares, and not for the counts.", "The d shell of Ba is wide enough to take in part of the neighbours' states, so its weight in the filled states can be too high.", "These states are calculated without spin–orbit coupling, which would split Ba 5p.", "The remaining notes are on the crystal's structure and ground state.", "In our tests on compounds of Rh, Ir, Pd, Pt or Au with oxygen or a halogen, the gap in r²SCAN was typically 30 to 50% narrower than HSE06's, which may itself be too wide."], "structure": {"origin_choice": 2, "cell": {"a": 6.231, "b": 11.932, "c": 5.406}, "sites": [["Ba", "2a", 0.25, 0.25, 0.1357], ["Ba", "2b", 0.25, 0.75, 0.455], ["Rh", "4c", 0, 0, 0], ["Rh", "4e", 0.25, 0.0036, 0.4997], ["O", "4e", 0.25, 0.0855, 0.8304], ["O", "4e", 0.25, 0.5813, 0.1652], ["O", "8g", 0.0036, 0.5866, 0.6661]], "relaxed_in": "r²SCAN", "starting_structure": "a guess, made by putting other elements into another crystal's structure, and relaxing or resizing it with learned potentials"}, "values": {"filled_shells": {"Ba 5p": {"electrons_per_atom": 5.8, "centre_eV": -12.54, "lower_mark_eV": -12.9, "upper_mark_eV": -11.0}, "Rh 4d": {"electrons_per_atom": 7.3, "centre_eV": -2.35, "lower_mark_eV": -6.1, "upper_mark_eV": -0.3}, "O 2p": {"electrons_per_atom": 4.9, "centre_eV": -4.32, "lower_mark_eV": -6.2, "upper_mark_eV": -1.4}}, "shares_within_0.3_eV_of_the_valence_band_top_percent": {"Rh 4d": 64, "O 2p": 32, "Ba 5d": 2, "the rest": 3}, "shares_within_0.3_eV_of_the_conduction_band_bottom_percent": {"Rh 4d": 56, "O 2p": 22, "Ba 5d": 9, "the rest": 14}, "shares_of_the_highest_filled_state_percent": {"Rh 4d": 61, "O 2p": 32, "the rest": 6}, "shares_of_the_lowest_empty_state_percent": {"Rh 4d": 53, "O 2p": 19, "Ba 5d": 11, "the rest": 17}}, "ground_state": {"method": "r²SCAN", "program": "our DFT code", "energy_above_hull_meV_per_atom": 1, "magnetic_order": "none"}, "notes_on_the_results": {"notes": ["The highest energy at which Ba 5p holds most of the states is −12.25 eV, and the next band begins 5.25 eV above that."]}, "run_times": {"this_property": ["Our DFT code, r²SCAN single point with density of states, 2 runs (28 atoms, 60 k-points, 450-point k-mesh for the density of states): 53 s each on 16 vCPUs (AMD EPYC).", "Of these, the runs added for the analysis of the shells (methods run: r²SCAN) used 14 vCPU-minutes.", "Of these, the runs added for the analysis of the band edges (methods run: r²SCAN) used 14 vCPU-minutes.", "A calculation may also rest on runs that weren't added for it."]}}